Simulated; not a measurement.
{"film": "amorphous In–Ga–Zn oxide (In:Ga:Zn = 4:1:1)", "defect": "one added O", "method": "Plane-wave PAW DFT in our DFT code, at the one k-point (¼, ¼, ¼) and at the film's own fixed lattice. r²SCAN found the structures, with the middle of a smooth cutoff at 330 eV in the searches and then at 540 eV. HSE06, DD-PBE0 and HISS are single points at those structures, at 510 eV. DD-PBE0 has 1/ε∞ = 0.257 of exact exchange, by the film's calculated ε∞, and HISS is a double range-separated hybrid. An even number of electrons was relaxed without spin, and then tested for a lower magnetic state in r²SCAN, but in the hybrids only at a peroxide's saddles with a narrow gap. \"HSE06, relaxed\" is no single point, but has each structure converged again in HSE06. At each charge DFT relaxed starting structures about the site. Where a first round of those gave a form of the wanted sort, with an even number of electrons, a learned potential proposed more. The lowest form of that sort was taken, which needn't be the lowest in the cell. Where hops were searched, it then settled, step by step, into any lower minimum that it reaches with its charge kept, either over less than 0.2 eV or, if that minimum is no hop away, by a way no higher than its lowest hop. The film wasn't annealed about it. At −2 the added O is an oxide ion like the rest, and is taken to be the one that is left over when all O are matched to the perfect film's sites by the least movement. At 0 two O are bonded, as a peroxide. The first starts lay within about 3.5 Å of the chosen O, and were followed wherever they relaxed to. The charge −1, which has one hole within 4.2 Å of the added O, was searched from their forms. A single hole counts as trapped if two atoms have at least 0.45 of its spin in r²SCAN, by Hirshfeld's moments. r²SCAN tends to spread a hole, and to distort the film too little about it. It may find none where a hybrid would, and the hybrids' single points may bind one too weakly. That, or a missed form, would make the correlation energy U too low. So a hole was also relaxed in HSE06 directly, with the metals pushed back from one O near the defect, and the spin set there. It began from r²SCAN's lowest minimum, or from the form with no hole, and r²SCAN's starts may include its result. In \"HSE06, relaxed\", levels and comparisons between sites take the lower of the two forms, unless that hole went over 4.2 Å away. Where it's over 0.1 eV the lower, those comparisons leave out the other methods' values that involve this charge, as a film's means always do. They leave out those values in every method where HSE06's hole didn't stay at the defect, and r²SCAN's lies over 0.2 eV above one that spread or went elsewhere. A hop moves the defect by over 1.5 Å, or changes which anions are bonded to each other. It keeps its charge all the way, and in r²SCAN has a barrier back of at least 0.15 eV. Ways on which the charge leaves for a band weren't aimed at, and don't count. An oxide ion often moves by pushing on the next, so any O within 3 Å of it may make that move. But where the spare's own place moves no more than 1.5 Å, it's called a rearrangement, and isn't ranked among the ion's hops. A peroxide's paths were searched without spin, so a lower one on which its two holes part would be missed. A hop's barrier is r²SCAN's highest saddle over the start, with no zero-point energy or correction for images. Where it has several, those within 0.1 eV of that one were tested too, and some lower ones, as where its prefactor is large. So was every saddle at which a peroxide's bond is over 1.6 Å long, or shared with a third O, as the hybrids raise those. Its rate adds the waiting time over any of them that lengthens the wait by a quarter or more in some method. An untested one may still be the slowest. A rate is along that one way, and counts no time in any minimum but the start. A hop's end may fall further. A single hop may be undone, so these aren't the activation energies of diffusion. Rates are from harmonic transition-state theory with quantum modes and no thermal expansion, times Skodje and Truhlar's tunnelling factor for a parabolic barrier. A prefactor is one saddle's rate divided by exp(−barrier/kT), so it includes the zero-point energy, which the barrier leaves out. Every method's rate has r²SCAN's prefactor, in which any other mode within 15 cm⁻¹ of zero counts as 15. A hop is a site's lowest of its sort in r²SCAN, even where the defect would sooner ionise. A site has no value where none of that sort was converged, and may have none where its search suggests a lower one, so those that have one needn't be typical. Nor has it one in a method in which the hop is shallow, with a filled level at its start or a counted saddle over the conduction edge or within 0.3 eV of it. Of a site's hops that end with the same sort of bonds among anions, only the lowest counts, and none does where a lower way was left unjoined. Two sites that lead to one form and hop count once. Each quantity is over the sites that have it in all the methods shown, if there are at least four, and a method that lacks over a fifth of its sites isn't shown. Any groups are by the metals about the defect's anion at the start.", "film's_making": "The film is modelled by 7 cubic, periodic and stoichiometric cells of 174 atoms, with no surface and no hydrogen of their own. A learned potential cooled each from a melt, at 10 K/ps from 1,900 to 700 K, at no pressure. 1 more of this film's cells was dropped for beginning to crystallise. r²SCAN relaxed the cells to zero pressure, though a cube keeps a shear stress of about 1 GPa, and aged them: it put a vacancy (neutral, and +2) or a proton at each O, or a hydride beside each metal atom, relaxed, undid that and relaxed again, and kept any form that was over 0.04 eV lower with no O–O or metal–metal bond. A wider search can still find lower ones. A sputtered or ALD film isn't made so, and its structure may differ.", "known_errors": {"hops": "At 14 sites of seven such defects in two compositions, r²SCAN's search was repeated with about twice the starts and paths. Two, of F and Cl in an O's place, found lower starts and hadn't ended. Of the others' 14 lowest barriers, eight stayed within 0.05 eV, and six fell, by 3 to 23%, so a lower hop is often missed. Converged again in cells four times as large, in r²SCAN at the lower cutoff, 13 barriers moved by 0.06 eV (root mean square; 4% of their mean), and one of them by about 20%. Another, which moves 26 atoms, didn't converge there. At the same structures, 94 r²SCAN barriers, none of them O₂'s, differed in VASP by 0.05 eV (root mean square; 4% of their mean), and the oxide ion's by 9%. Against the RPA at the same structures, 131 barriers of F, Cl, N₂ and the oxide ion differed by 8% in r²SCAN, 4% in HSE06, 5% in DD-PBE0 and 14% in HISS (root mean squares, over their mean of 1.3 eV). But 31 of a peroxide were on average 5% under the RPA's in r²SCAN, and 28% over it in HSE06, 33% in DD-PBE0 and 55% in HISS. These defects' prefactors weren't tested, and nor was the harmonic approximation."}, "lab_check": {"hops": "We know of no measured barrier or rate that is surely this defect's, so these values are unchecked."}, "density_g/cm³": 6.37, "sites": "14 in 7 cells, each an O that was chosen at random, apart from its cell's others", "of_which_are_in_a_lower_form_of_their_cell,_to_which_the_defect_led,_and_needn't_be_typical": 3, "sites_at_which_a_hop_was_found,_by_charge": {"−2": 14, "0": 14}, "the barrier of the lowest hop found at charge −2 (the spare oxide ion moves on), in eV": {"sites": 10, "mean": {"r²SCAN": 0.82, "HSE06": 0.87, "DD-PBE0": 0.87, "HISS": 0.98, "HSE06, relaxed": 0.86}, "standard_deviation": {"r²SCAN": 0.3, "HSE06": 0.33, "DD-PBE0": 0.33, "HISS": 0.4, "HSE06, relaxed": 0.34}, "least": {"r²SCAN": 0.52, "HSE06": 0.45, "DD-PBE0": 0.45, "HISS": 0.34, "HSE06, relaxed": 0.44}, "most": {"r²SCAN": 1.45, "HSE06": 1.6, "DD-PBE0": 1.61, "HISS": 1.86, "HSE06, relaxed": 1.64}, "note": "At 7 of them, in some method and with electrons at the conduction edge, the defect may sooner change its charge."}, "log10 of the rate per second of the lowest hop found at charge −2 (the spare oxide ion moves on), at 100 °C": {"sites": 10, "mean": {"r²SCAN": 2.1, "HSE06": 1.6, "DD-PBE0": 1.5, "HISS": 0.1, "HSE06, relaxed": 1.6}, "standard_deviation": {"r²SCAN": 3.9, "HSE06": 4.2, "DD-PBE0": 4.2, "HISS": 5.0, "HSE06, relaxed": 4.3}}, "log10 of the rate per second of the lowest hop found at charge −2 (the spare oxide ion moves on), at 250 °C": {"sites": 10, "mean": {"r²SCAN": 5.3, "HSE06": 4.9, "DD-PBE0": 4.8, "HISS": 3.8, "HSE06, relaxed": 4.9}, "standard_deviation": {"r²SCAN": 2.8, "HSE06": 3.0, "DD-PBE0": 3.0, "HISS": 3.5, "HSE06, relaxed": 3.1}}, "log10 of the rate per second of the lowest hop found at charge −2 (the spare oxide ion moves on), at 400 °C": {"sites": 10, "mean": {"r²SCAN": 7.0, "HSE06": 6.7, "DD-PBE0": 6.7, "HISS": 5.9, "HSE06, relaxed": 6.7}, "standard_deviation": {"r²SCAN": 2.1, "HSE06": 2.3, "DD-PBE0": 2.3, "HISS": 2.7, "HSE06, relaxed": 2.4}}, "the barrier of the lowest hop found at charge 0 (the O–O bond passes to another pair of O), in eV": {"sites": 14, "mean": {"r²SCAN": 0.97, "HSE06": 1.4, "DD-PBE0": 1.43, "HISS": 1.75}, "standard_deviation": {"r²SCAN": 0.16, "HSE06": 0.17, "DD-PBE0": 0.18, "HISS": 0.19}, "least": {"r²SCAN": 0.7, "HSE06": 1.07, "DD-PBE0": 1.09, "HISS": 1.38}, "most": {"r²SCAN": 1.19, "HSE06": 1.62, "DD-PBE0": 1.65, "HISS": 1.95}, "note": "At 14 of them, in some method and with electrons at the conduction edge, the defect may sooner change its charge."}, "log10 of the rate per second of the lowest hop found at charge 0 (the O–O bond passes to another pair of O), at 100 °C": {"sites": 14, "mean": {"r²SCAN": 0.3, "HSE06": -5.5, "DD-PBE0": -5.9, "HISS": -10.2}, "standard_deviation": {"r²SCAN": 2.3, "HSE06": 2.5, "DD-PBE0": 2.5, "HISS": 2.6}}, "log10 of the rate per second of the lowest hop found at charge 0 (the O–O bond passes to another pair of O), at 250 °C": {"sites": 14, "mean": {"r²SCAN": 4.0, "HSE06": -0.2, "DD-PBE0": -0.5, "HISS": -3.6}, "standard_deviation": {"r²SCAN": 1.7, "HSE06": 1.8, "DD-PBE0": 1.8, "HISS": 1.9}}, "log10 of the rate per second of the lowest hop found at charge 0 (the O–O bond passes to another pair of O), at 400 °C": {"sites": 14, "mean": {"r²SCAN": 6.0, "HSE06": 2.8, "DD-PBE0": 2.6, "HISS": 0.2}, "standard_deviation": {"r²SCAN": 1.4, "HSE06": 1.4, "DD-PBE0": 1.4, "HISS": 1.5}}}